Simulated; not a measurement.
{"formula": "ZrAs8O18", "space_group": "C2/c", "property": "band gap", "method": {"name": "HSE06, without phonons or spin–orbit coupling, but for the values that name the coupling", "program": "dft", "known_error": "In our tests on crystals other than halides to which it gave 4 to 6 eV, HSE06 missed 14 measured band gaps by 0.4 eV on average, nearly always too narrow, and 28 edges of absorption by as much, either way."}, "notes": ["HSE06's band edges were sought on its k-mesh, at points where the ground state's bands lie at or near their edges, and where its own levels pointed to a narrower gap. So a place that symmetry doesn't fix is usually taken from those bands, and is only rough.", "Coordinates of k are in the reciprocal axes of the conventional cell."], "structure": {"cell": {"a": 17.945, "b": 4.902, "c": 17.152, "beta": 98.39}, "sites": [["Zr", "4e", 0, 0.208, 0.25], ["As", "8f", 0.0029, 0.284, 0.6002], ["As", "8f", 0.1249, 0.302, 0.4823], ["As", "8f", 0.143, 0.293, 0.7743], ["As", "8f", 0.1948, 0.3333, 0.1363], ["O", "8f", 0.0355, 0.026, 0.8565], ["O", "8f", 0.046, 0.4605, 0.1535], ["O", "8f", 0.067, 0.1385, 0.547], ["O", "8f", 0.0687, 0.3882, 0.9721], ["O", "8f", 0.0901, 0.4649, 0.3074], ["O", "8f", 0.0991, 0.0278, 0.7277], ["O", "8f", 0.1953, 0.434, 0.5562], ["O", "8f", 0.2027, 0.1949, 0.8573], ["O", "8f", 0.2062, 0.4132, 0.7156]], "relaxed_in": "r²SCAN", "starting_structure": "a guess, made by putting other elements into another crystal's structure, and relaxing or resizing it with learned potentials"}, "values": {"band_gap_eV": 4.92, "gap_type": "indirect", "valence_top_at": "Γ", "conduction_bottom_at": "near k = (0, 0.5, 0)", "least_direct_gap_eV": 5.02, "least_direct_gap_at": "zone-boundary point k = (0.5, 0.5, 0)", "band_gap_with_spin_orbit_eV": 4.92}, "ground_state": {"method": "r²SCAN", "program": "dft", "energy_above_hull_meV_per_atom": 0, "band_gap_eV": 3.9, "magnetic_order": "none"}, "notes_on_the_results": {"notes": ["Spin–orbit coupling doesn't change the gap in r²SCAN on this structure, and so is taken not to change HSE06's."]}, "run_times": {"this_property": ["HSE06 single point with band energies (54 atoms, 15 k-points, bands at 8 k-points): 64 s on 32 vCPUs (AMD EPYC).", "r²SCAN+SOC single point with band energies (54 atoms, 15 k-points, with a search for the band edges over many further k-points): 51 s on 16 vCPUs (AMD EPYC).", "Together these used 48 vCPU-minutes.", "Of these, the runs added for a study of the band edges with spin–orbit coupling (methods run: r²SCAN+SOC) used 14 vCPU-minutes.", "A calculation may also rest on runs that weren't added for it."]}}